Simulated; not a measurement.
{"property": "migration barrier, by several methods", "host": "Ge", "host_structure": "diamond-cubic", "defect": "interstitial Mo", "charge": 1, "unpaired_electrons": 1, "definition": "The highest point of the lowest path that was found on which the guest can travel without end in at least one direction, counted from the defect's lowest form (a form is a relaxed local minimum), at a fixed charge and spin. As for diffusion in equilibrium, the path needn't pass through that form, though a guest that starts there has to get out of it first. The guest may take a host atom's site while that atom stays beside it (within 3.3 Å for the lowest form, unless the path has a lower one, and about 4.7 Å on the way, or 0.3 Å more in the larger cell). It leaves out the energy to form the defect, and any trapping at others. That path is r²SCAN's, for travel in all three dimensions. A rough first look in r²SCAN tried the charges +2, +1 and 0. This one was taken as the lowest of those over part of the gap. It needn't be the stable one at a given Fermi level.", "in_every_method": "The structures are r²SCAN's, in fixed supercells on the host's r²SCAN lattice, and the other methods' values are at those. A method shares the doubts of those that it builds on. There is no zero-point, thermal or spin–orbit term, and the two functionals have no added dispersion term. The number of unpaired electrons is held. A charged cell has a uniform background, and no correction, which would nearly cancel in a barrier.", "check_against_measurements": "The measured barriers were of guests and vacancies, mostly in silicon, all under 2.1 eV, and none of a halogen. RPA+ and CCSD(T) came no nearer than r²SCAN. The search can miss a lower form or path, which no later method would mend, and a measured barrier can include trapping or be along a harder direction.", "methods": [{"method": "r²SCAN", "program": "dft", "how": "Plane-wave PAW DFT, on the host's r²SCAN lattice, with the supercell fixed and all atoms free. Forms were relaxed from many starts and joined by climbing-image elastic bands, in r²SCAN at 420 eV, in 64 sites with 2×2×2 k-points. The search then went on from its low forms and hops in 216 sites with one mean-value k-point. In all it took 107 relaxations and 45 bands in r²SCAN. r²SCAN's barrier is from single points on the deciding structures, at 520 eV with 2×2×2 k-points. Those runs were made earlier, and aren't among the times below.", "known_error": "It missed 20 measured barriers in covalent semiconductors by 0.11 eV on average (at worst 0.75 too low).", "doubts": ["Some of these results are doubtful; see the notes after them."], "barrier_eV": 1.0, "notes_on_the_results": {"doubts": ["The search reached its limit of time before it had tried every likely hop, so a lower path is likelier than usual.", "The program warned of excitonic_instability at the lowest form or on the highest hop, so an electronic state may not be the lowest.", "If the spin changes on the way, to 3 unpaired electrons, the barrier in r²SCAN could be as low as 0.68 eV. The crossing between the spins wasn't calculated.", "If the spin changes on the way, to 5 unpaired electrons, the barrier in r²SCAN in the smaller cell could be as low as 0.83 eV. The crossing between the spins wasn't calculated."]}}, {"method": "HSE06", "program": "dft", "how": "r²SCAN's value, plus the change from r²SCAN to HSE06 in self-consistent single points, in 64 sites at 520 eV with 2×2×2 k-points.", "known_error": "It missed 20 measured barriers in covalent semiconductors by 0.14 eV on average (at worst 0.76 too low).", "barrier_eV": 1.06}, {"method": "RPA+ on r²SCAN's orbitals", "program": "dft", "how": "r²SCAN's value, plus the change from r²SCAN to exact exchange with random-phase correlation and a local short-range correction, evaluated once on r²SCAN's orbitals. That is for the whole cell of 64 sites at 500 eV, without the cores' correlation, at the one k-point (½, ½, 0).", "known_error": "It missed 19 measured barriers in covalent semiconductors by 0.11 eV on average (at worst 0.78 too low). Another k-point moved its change by up to 0.24 eV in a test with a small gap, and by 0.03 or less in four others.", "doubts": ["Some of these results are doubtful; see the notes after them."], "barrier_eV": 1.19, "each_run_with_its_scf": ["61.1 minutes on 60 vCPUs, with 34 GiB", "60.5 minutes on 60 vCPUs, with 34 GiB"], "notes_on_the_results": {"doubts": ["r²SCAN's gap at that k-point is only 0.41 eV in one structure, and the RPA is unsure at small gaps."]}}, {"method": "RPA+ on HSE06's orbitals", "program": "dft", "how": "HSE06's value, plus the change from HSE06 to exact exchange with random-phase correlation and a local short-range correction, evaluated once on HSE06's orbitals. That is for the whole cell of 64 sites at 500 eV, without the cores' correlation, at the one k-point (½, ½, 0).", "known_error": "It missed 20 measured barriers in covalent semiconductors by 0.11 eV on average (at worst 0.77 too low). Other k-points moved its change by up to 0.05 eV in five hops in Si and Ge.", "doubts": ["Some of these results are doubtful; see the notes after them."], "barrier_eV": 1.23, "each_run_with_its_scf": ["62.7 minutes on 60 vCPUs, with 49 GiB", "33.3 minutes on 60 vCPUs, with 49 GiB"], "notes_on_the_results": {"doubts": ["The program warned of gap_may_close, as given below."]}}, {"method": "CCSD(T) embedded in RPA+", "program": "dft", "how": "The value in RPA+ on HSE06's orbitals, plus the change when coupled cluster with singles, doubles and perturbative triples replaces it for a region around the defect, in the same cell and at the same k-point. It keeps about 8 to 11 virtual natural orbitals for each occupied one, with an MP2 correction for more. The rest of the crystal stays in RPA+.", "known_error": "It missed 20 measured barriers in covalent semiconductors by 0.11 eV on average (at worst 0.73 too low). A larger region or more virtual orbitals moved it by up to 0.03 eV in five simple closed-shell hops.", "why_null": "It wasn't run, since a region of whole shells, with all the nearest neighbours of the atoms that change, would have over about 33 occupied orbitals, the limit that was set for these machines' memory.", "barrier_eV": null}], "warnings_in_those_runs": {"gap_may_close": "In an SCF for embedding: The band gap may be spurious or overestimated because this calculation uses exact exchange with too few k-points."}, "structures": {"about": "r²SCAN's places in the smaller cell, in Å, of the atoms near the change, at the minimum and then at the saddle, where like atoms are paired by nearness. The saddle needn't lie beside the minimum, so the arrows needn't show a single hop, and an atom's periodic image may be nearer to the guest than the place that is shown.", "unit_cell_ang": [[5.675, 0.0, 0.0], [0.0, 5.675, 0.0], [0.0, 0.0, 5.675]], "supercell_ang": [[0.0, -11.35, 0.0], [-11.35, 0.0, 0.0], [0.0, 0.0, -11.35]], "atoms": ["Mo 0.00 0.00 0.00 → -0.51 0.48 0.50", "Ge 1.48 1.47 1.41 → 1.64 1.48 1.41", "Ge 1.48 -1.42 -1.47 → 1.37 -1.37 -1.37", "Ge -1.41 1.50 -1.50 → -1.40 1.48 -1.64", "Ge -2.81 -0.04 0.03 → -2.94 -0.03 0.04", "Ge -0.03 -0.05 2.84 → -0.03 -0.03 2.94", "Ge -1.50 -1.55 1.53 → -1.46 -1.67 1.47", "Ge 0.01 2.92 -0.02 → 0.02 2.96 -0.01", "Ge -0.03 -2.86 0.04 → 0.01 -2.93 -0.01", "Ge 0.01 0.02 -2.92 → 0.03 -0.01 -2.93", "Ge 2.93 0.01 -0.01 → 2.93 -0.01 -0.02"]}, "run_times": ["r²SCAN single point, in the DFT code, 2 runs (65 atoms): 74 to 80 s each on 16 vCPUs (AMD EPYC).", "HSE06 single point, in the DFT code, 2 runs (65 atoms): 558 to 566 s each on 16 vCPUs (AMD EPYC).", "RPA+ single point on r²SCAN's orbitals, in the DFT code, 2 runs (65 atoms): 3,634 to 3,670 s each on 60 vCPUs (Intel Xeon).", "RPA+ single point on HSE06's orbitals, in the DFT code, 2 runs (65 atoms): 1,998 to 3,761 s each on 60 vCPUs (AMD EPYC, Intel Xeon)."]}